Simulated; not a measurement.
{"material": "P6₃/mmc Pt₂Si₃(10-10) on I-42d AgAlTe₂(103)", "family": "metals on semiconductors and insulators", "design": {"substrate": "AgAlTe2", "film": "Pt2Si3", "fit": 1}, "method": "One abrupt interface between two stoichiometric slabs in vacuum, at 0 K, with the film strained to the substrate. Indices are on the axes of each space group's standard setting. Each crystal was relaxed beforehand in r²SCAN+rVV10 in VASP. The learned potential PET-MAD ranked its faces and endings, and with D3 chose the arrangement, and but for magnetic metals and some other magnets set the film's thinning and inner displacements and each slab's far face, which DFT holds as they are. r²SCAN+rVV10 in our DFT code (PAW, 480 eV, dipole correction) relaxed up to 6 Å on each side of the interface, and the same atoms of each slab alone, for up to three pairs of endings. The values are those of the pair with the highest work of separation less the cost of its two cuts, which is the potential's less what the bare slabs gain in DFT. Band edges are those of the unstrained bulk crystals in HSE06, plus any spin–orbit shift from r²SCAN in VASP, lined up by the atoms' potentials in each slab's middle, and followed to the interface along any field there.", "check_against_measurements": {"summary": "The barriers were compared with published measurements on 249 pairs, whatever face was measured and with a pair's two barriers related by its measured gap, and were 0.45 eV off for electrons and 0.53 for holes (root mean square), with the largest misses on wide gaps. Their differences between two substrates under one metal beat predicting none, though for electrons only narrowly without the gaps of over 5 eV, but those between two metals on one substrate didn't: they were 0.44 eV off against 0.38, though 70% of those measured at 0.2 eV or more had the right sign. The works were compared with those of 62 pairs, mostly from liquid drops on ceramics or glass and then raised by 28% (the median by which the solid metals' calculated surface energies exceed their liquids' measured surface tensions), and were 0.76 J/m² too high on average, most of all on nitrides, SiC and diamond, and their differences were worse than predicting none (1.04 against 0.54 J/m²). The dipole is unchecked. Where two metals' barriers were calculated to differ by 0.65 eV or more, the measured difference was typically a third of that, so a ranking of metals is the calculation's, and may not hold in real contacts. The 25 electron barriers that were calculated at 0.6 eV or less, with 1.5 eV or more for holes, were 0.5 eV too low on average. About a fifth of the library was added after this comparison: most of its magnets, ordered alloys and semimetals, every crystal of over 24 atoms, and those with Pr, Nd or a noble gas. Eleven electron barriers with those metals, seven of them Cr's, were then 0.77 eV off, or 0.43 without Cr on BN, which was 2.2 eV too low. Three more were stopped unfinished.", "properties": {"electron barrier": {"bar": "missed, with an error in a change of substrate of 0.63 eV, against a bar of 0.40 and 1.31 for predicting no change", "least_change_taken_as_resolved": "0.65 eV"}, "hole barrier": {"bar": "missed, with an error in a change of substrate of 0.80 eV, against a bar of 0.40 and 1.71 for predicting no change", "least_change_taken_as_resolved": "0.8 eV"}}, "failed": {"a barrier's change between two metals on one substrate": "an error of 0.44 eV, against a bar of 0.40 and 0.38 for predicting no change", "work of separation": "an error in a change of 1.04 J/m², against a bar of 0.45 and 0.54 for predicting no change"}}, "known_limit": "Against measurements of liquid metals on crystals with a gap, this method's works of separation did worse than predicting no change. They are those of ideal, clean faces, and can be many times the measured ones, above all on diamond, SiC and nitrides. Our DFT code often warns that a k-mesh, which is shifted off Γ, lacks the crystal's symmetry. For 107 bulk crystals with that warning, the HSE06 gaps were within 0.1 eV of VASP's. Its effect on the slabs is untested.", "warnings": ["Nothing tests how far the two crystals would react in time, or whether this interface could be grown. Other faces, endings or oxygen contents can give very different values."], "substrate": {"formula": "AgAlTe2", "space_group": "I-42d", "lattice_lengths_A": [6.338, 6.338, 12.03], "face": "(103)", "cells_in_the_ending": 1, "outer_planes_before_relaxing": "Te, Al at 0.5 Å, Te at 0.9 Å, Al at 1.3 Å", "on_the_relaxed_bare_face": "each element's outermost atom lies at a depth of 0.0 Å for Te, 1.4 Å for Al and 2.3 Å for Ag", "hse06_gap_eV": 1.96, "r2scan_rvv10_gap_without_spin_orbit_coupling_eV": 1.71, "spin_orbit_coupling_included": true, "bare_ionisation_energy_eV": 6.0, "bare_electron_affinity_eV": 4.04}, "film": {"formula": "Pt2Si3", "space_group": "P6_3/mmc", "lattice_lengths_A": [3.903, 3.903, 12.003], "face": "(10-10)", "cells_in_the_ending": 1, "outer_planes_before_relaxing": "Si, Pt₂Si₂ at 1.1 Å, Pt₂Si₂ at 2.3 Å (the cut goes through a plane of Si₂, and leaves it partly filled, with Si)", "on_the_relaxed_bare_face": "each element's outermost atom lies at a depth of 0.0 Å for Si and 0.9 Å for Pt", "note": "The lattice lengths are the unstrained crystal's, and the bare levels the strained film's.", "bare_work_function_eV": 5.0}, "fit": "3 cells of Pt₂Si₃(10-10) on 2 of AgAlTe₂(103), with [1-210] along [3-1-1], in 142.6 Å² and 216 atoms; the film is strained by +2.9% and −1.4% in the plane and −0.6% along its normal", "values": {"electron_barrier_eV": 1.03, "hole_barrier_eV": 0.93, "work_of_separation_J_per_m2": 0.97, "shortest_distance_across_A": 2.41, "interface_dipole_eV": -0.07}, "standard_errors": {}, "definitions": {"electron_barrier_eV": "The substrate's conduction edge less the Fermi level.", "hole_barrier_eV": "The Fermi level less the substrate's valence edge.", "work_of_separation_J_per_m2": "The energy to part the interface into two relaxed slabs, with the film still strained.", "shortest_distance_across_A": "The shortest distance between an atom of the substrate and one of the film.", "interface_dipole_eV": "How far joining raises the film's levels against the substrate's, from where a common vacuum level puts them."}, "search": ["the learned potential PET-MAD, with D3's dispersion, relaxed 32 placings of 2 pairs of endings, and has a work of separation of 0.93 J/m² for this one", "AgAlTe₂ ends, before relaxing and in one cell of its face, in Te, Al at 0.5 Å, Te at 0.9 Å, Al at 1.3 Å", "Pt₂Si₃ ends, before relaxing and in one cell of its face, in Si, Pt₂Si₂ at 1.1 Å, Pt₂Si₂ at 2.3 Å (the cut goes through a plane of Si₂, and leaves it partly filled, with Si)"], "other_endings": ["in the same DFT with AgAlTe₂ ending in Ag, Te at 0.4 Å, Ag at 0.8 Å, Te at 1.2 Å, which ranks 0.13 J/m² behind: electron barrier 1.15 eV, hole barrier 0.81 eV, dipole +0.14 eV and work of separation 0.85 J/m², with a bare ionisation energy of 5.67 eV for AgAlTe₂ and Si–Ag nearest across (its joined cell's furthest atom, of Ag, moved 0.88 Å; less sure, for a rearranged bare slab)"], "bonding": "shortest distance across 2.41 Å (Si–Al, the film's atom first); contacts within 1.17 times their covalent radii and 0.7 Å of both atoms' shortest: Si–Al 2.1 per nm² at 2.41–2.57 Å, Pt–Al 1.4 per nm² at 2.49–2.60 Å, Si–Te 3.5 per nm² at 2.52–2.69 Å, Pt–Te 1.4 per nm² at 2.87–3.00 Å", "structure": {"cell_A": [[3.169, 11.25, 0.0], [-12.676, 0.0, 0.0], [0.0, 0.0, 48.0]], "symbols": "Ag Te Ag Te Al Te Al Te Ag Te Ag Te Al Te Al Te Ag Te Ag Te Al Te Al Te Ag Te Ag Te Al Te Al Te Ag Te Ag Te Al Te Al Te Ag Te Ag Te Al Te Al Te Ag Te Ag Te Al Te Al Te Ag Te Ag Te Al Te Al Te Ag Te Ag Te Al Te Al Te Ag Te Ag Te Al Te Al Te Ag Te Ag Te Al Te Al Te Ag Te Ag Te Al Te Al Te Si Pt Pt Si Si Pt Pt Si Si Si Si Pt Pt Si Si Pt Pt Si Si Si Si Pt Pt Si Si Pt Pt Si Si Si Si Pt Pt Si Si Pt Pt Si Si Si Si Pt Pt Si Si Pt Pt Si Si Si Si Pt Pt Si Si Pt Pt Si Si Si Si Pt Pt Si Si Pt Pt Si Si Si Si Pt Pt Si Si Pt Pt Si Si Si Si Pt Pt Si Si Pt Pt Si Si Si Si Pt Pt Si Si Pt Pt Si Si Si Si Pt Pt Si Si Pt Pt Si Si Si Si Pt Pt Si Si Pt Pt Si Si Si", "substrate_atoms": 96, "positions_from_the_learned_potential_A": [[-3.45, 10.66, 8.4], [-5.31, 9.08, 7.42], [-3.81, 7.13, 8.71], [-4.84, 4.65, 7.96], [-3.65, 3.05, 9.43], [-4.51, 0.6, 9.49], [-6.26, 9.59, 9.74], [-7.89, 7.55, 10.29], [-5.99, 5.37, 10.39], [-1.66, 3.34, 11.07], [-6.42, 1.05, 11.5], [-4.76, 10.01, 11.87], [-3.12, 8.01, 12.33], [-4.62, 5.9, 12.77], [-3.17, 3.75, 13.19], [-4.75, 1.72, 13.68], [-6.34, 10.72, 14.04], [-8.05, 8.57, 14.46], [-6.34, 6.43, 14.88], [-1.58, 4.18, 15.24], [-6.34, 2.15, 15.73], [-1.46, 0.0, 16.15], [-3.17, 9.11, 16.58], [-4.75, 7.08, 17.07], [-3.17, 4.82, 17.42], [-4.88, 2.68, 17.85], [-3.17, 0.54, 18.27], [-7.92, 9.54, 18.63], [-6.34, 7.5, 19.12], [-7.79, 5.36, 19.54], [-6.34, 3.22, 19.97], [-1.58, 1.18, 20.46], [-3.17, 10.18, 20.81], [-4.88, 8.04, 21.24], [-3.17, 5.89, 21.66], [-4.68, 3.61, 21.93], [-3.11, 1.58, 22.52], [-7.76, 10.71, 22.89], [-6.36, 8.56, 23.38], [-8.16, 6.8, 24.0], [-6.51, 4.65, 23.77], [-1.62, 2.01, 24.64], [-3.74, 10.97, 24.16], [-4.55, 8.62, 25.35], [-2.86, 6.44, 26.37], [-4.6, 4.46, 25.8], [-3.38, 2.21, 26.57], [-5.27, 0.36, 26.38], [2.88, 10.66, 8.4], [1.03, 9.08, 7.42], [-10.14, 7.13, 8.71], [-11.18, 4.65, 7.96], [-9.99, 3.05, 9.43], [-10.84, 0.6, 9.49], [0.07, 9.59, 9.74], [-1.55, 7.55, 10.29], [0.35, 5.37, 10.39], [-8.0, 3.34, 11.07], [-0.09, 1.05, 11.5], [1.58, 10.01, 11.87], [-9.46, 8.01, 12.33], [-10.96, 5.9, 12.77], [-9.51, 3.75, 13.19], [-11.09, 1.72, 13.68], [0.0, 10.72, 14.04], [-1.71, 8.57, 14.46], [0.0, 6.43, 14.88], [-7.92, 4.18, 15.24], [0.0, 2.15, 15.73], [-7.79, 0.0, 16.15], [-9.51, 9.11, 16.58], [1.58, 7.08, 17.07], [-9.51, 4.82, 17.42], [-11.22, 2.68, 17.85], [-9.51, 0.54, 18.27], [-1.58, 9.54, 18.63], [0.0, 7.5, 19.12], [-1.46, 5.36, 19.54], [0.0, 3.22, 19.97], [-7.92, 1.18, 20.46], [-9.51, 10.18, 20.81], [1.46, 8.04, 21.24], [-9.51, 5.89, 21.66], [-11.16, 3.69, 22.04], [-9.59, 1.66, 22.4], [-1.31, 10.63, 22.79], [0.07, 8.49, 23.46], [-1.58, 6.5, 23.96], [-0.04, 4.26, 24.3], [-7.89, 2.3, 24.23], [-9.53, 10.99, 25.02], [1.29, 9.08, 25.71], [-9.55, 7.29, 26.28], [-10.81, 4.89, 26.29], [-8.98, 2.92, 26.54], [-10.37, 0.61, 26.55], [-0.01, 3.19, 40.58], [-0.79, 5.54, 39.85], [-10.87, 4.6, 39.85], [-8.56, 3.9, 39.85], [-4.15, 2.5, 39.85], [-4.52, 4.63, 38.77], [-7.15, 5.51, 38.77], [-9.46, 6.22, 38.78], [-1.14, 7.67, 38.78], [0.51, 5.08, 37.63], [-6.36, 3.2, 37.76], [-1.31, 3.68, 36.54], [-11.41, 2.73, 36.55], [-9.05, 2.04, 36.55], [-4.72, 0.61, 36.56], [-5.06, 2.74, 35.46], [-7.65, 3.67, 35.45], [-10.0, 4.37, 35.45], [-1.66, 5.79, 35.45], [-0.02, 3.2, 34.34], [-6.89, 1.33, 34.32], [-0.8, 5.55, 33.2], [-10.88, 4.62, 33.22], [-8.53, 3.98, 33.25], [-4.18, 2.46, 33.24], [-4.55, 4.56, 32.06], [-7.12, 5.64, 32.13], [-9.46, 6.27, 32.16], [-1.11, 7.66, 32.12], [0.55, 5.09, 30.93], [-6.8, 3.44, 31.09], [-1.3, 3.76, 29.87], [-11.4, 2.77, 30.01], [-9.08, 2.06, 29.97], [-4.64, 0.57, 29.96], [-5.19, 2.85, 29.45], [-7.79, 3.64, 28.62], [-10.1, 4.42, 28.83], [-1.57, 5.84, 28.52], [-5.77, 4.98, 28.09], [2.1, 10.69, 40.58], [-1.84, 1.79, 39.85], [-11.92, 0.85, 39.85], [-9.61, 0.15, 39.85], [-2.04, 10.0, 39.85], [-5.57, 0.88, 38.77], [-8.2, 1.76, 38.77], [-10.52, 2.47, 38.78], [-2.2, 3.92, 38.78], [-0.55, 1.33, 37.63], [-4.25, 10.7, 37.76], [0.8, 11.18, 36.54], [-9.29, 10.23, 36.55], [-6.93, 9.54, 36.55], [-2.61, 8.11, 36.56], [-2.95, 10.24, 35.46], [-5.54, 11.17, 35.45], [-11.06, 0.62, 35.45], [-2.72, 2.04, 35.45], [2.09, 10.7, 34.34], [-4.78, 8.83, 34.32], [-1.82, 1.83, 33.2], [-11.95, 0.8, 33.21], [-9.6, 0.14, 33.23], [-2.07, 9.94, 33.24], [-5.61, 0.8, 32.16], [-8.2, 1.84, 32.21], [-10.54, 2.47, 32.21], [-2.19, 3.92, 32.09], [-0.56, 1.36, 30.92], [-4.15, 10.64, 31.02], [0.85, 11.18, 29.92], [-9.27, 10.15, 29.85], [-6.95, 9.49, 29.82], [-2.51, 8.11, 29.9], [-2.81, 10.19, 28.82], [-5.42, 11.17, 28.95], [-11.04, 0.63, 28.97], [-2.77, 2.12, 28.89], [-6.74, 1.43, 28.19], [1.04, 6.94, 40.58], [0.27, 9.29, 39.85], [-9.81, 8.35, 39.85], [-7.5, 7.65, 39.85], [-3.1, 6.25, 39.85], [-3.46, 8.38, 38.77], [-6.09, 9.26, 38.77], [-8.4, 9.97, 38.78], [-3.25, 0.17, 38.78], [1.57, 8.83, 37.63], [-5.31, 6.95, 37.76], [-0.25, 7.43, 36.54], [-10.35, 6.48, 36.55], [-7.99, 5.79, 36.55], [-3.67, 4.36, 36.56], [-4.01, 6.49, 35.46], [-6.6, 7.42, 35.45], [-8.94, 8.12, 35.45], [-0.61, 9.54, 35.45], [1.03, 6.95, 34.34], [-5.84, 5.08, 34.32], [0.28, 9.31, 33.2], [-9.83, 8.38, 33.22], [-7.48, 7.75, 33.24], [-3.16, 6.18, 33.22], [-3.47, 8.31, 32.12], [-6.04, 9.31, 32.07], [-8.4, 9.97, 32.08], [-3.22, 0.18, 32.15], [1.53, 8.85, 30.9], [-5.24, 6.93, 31.03], [-0.25, 7.37, 29.89], [-10.31, 6.55, 29.96], [-8.04, 5.79, 29.84], [-3.54, 4.53, 29.83], [-3.95, 6.62, 28.79], [-6.55, 7.35, 28.83], [-8.88, 8.03, 28.59], [-0.47, 9.49, 28.85], [-4.82, 8.89, 27.96]], "relaxed_positions_A": [[-3.45, 10.66, 8.4], [-5.31, 9.08, 7.42], [-3.81, 7.13, 8.71], [-4.84, 4.65, 7.96], [-3.65, 3.05, 9.43], [-4.51, 0.6, 9.49], [-6.26, 9.59, 9.74], [-7.89, 7.55, 10.29], [-5.99, 5.37, 10.39], [-1.66, 3.34, 11.07], [-6.42, 1.05, 11.5], [-4.76, 10.01, 11.87], [-3.12, 8.01, 12.33], [-4.62, 5.9, 12.77], [-3.17, 3.75, 13.19], [-4.75, 1.72, 13.68], [-6.34, 10.72, 14.04], [-8.05, 8.57, 14.46], [-6.34, 6.43, 14.88], [-1.58, 4.18, 15.24], [-6.34, 2.15, 15.73], [-1.46, 0.0, 16.15], [-3.17, 9.11, 16.58], [-4.75, 7.08, 17.07], [-3.17, 4.82, 17.42], [-4.88, 2.68, 17.85], [-3.17, 0.54, 18.27], [-7.92, 9.54, 18.63], [-6.34, 7.5, 19.12], [-7.79, 5.36, 19.54], [-6.34, 3.22, 19.97], [-1.58, 1.18, 20.46], [-3.17, 10.18, 20.81], [-4.88, 8.04, 21.24], [-3.17, 5.89, 21.66], [-4.66, 3.61, 21.92], [-3.09, 1.57, 22.55], [-7.79, 10.73, 22.89], [-6.38, 8.57, 23.37], [-8.17, 6.78, 23.99], [-6.5, 4.67, 23.74], [-1.59, 2.01, 24.66], [-3.75, 10.94, 24.14], [-4.6, 8.63, 25.35], [-2.89, 6.42, 26.41], [-4.59, 4.42, 25.81], [-3.37, 2.16, 26.6], [-5.31, 0.33, 26.41], [2.88, 10.66, 8.4], [1.03, 9.08, 7.42], [-10.14, 7.13, 8.71], [-11.18, 4.65, 7.96], [-9.99, 3.05, 9.43], [-10.84, 0.6, 9.49], [0.07, 9.59, 9.74], [-1.55, 7.55, 10.29], [0.35, 5.37, 10.39], [-8.0, 3.34, 11.07], [-0.09, 1.05, 11.5], [1.58, 10.01, 11.87], [-9.46, 8.01, 12.33], [-10.96, 5.9, 12.77], [-9.51, 3.75, 13.19], [-11.09, 1.72, 13.68], [0.0, 10.72, 14.04], [-1.71, 8.57, 14.46], [0.0, 6.43, 14.88], [-7.92, 4.18, 15.24], [0.0, 2.15, 15.73], [-7.79, 0.0, 16.15], [-9.51, 9.11, 16.58], [1.58, 7.08, 17.07], [-9.51, 4.82, 17.42], [-11.22, 2.68, 17.85], [-9.51, 0.54, 18.27], [-1.58, 9.54, 18.63], [0.0, 7.5, 19.12], [-1.46, 5.36, 19.54], [0.0, 3.22, 19.97], [-7.92, 1.18, 20.46], [-9.51, 10.18, 20.81], [1.46, 8.04, 21.24], [-9.51, 5.89, 21.66], [-11.16, 3.7, 22.05], [-9.59, 1.66, 22.42], [-1.31, 10.62, 22.79], [0.07, 8.48, 23.47], [-1.62, 6.52, 23.99], [-0.05, 4.29, 24.28], [-7.87, 2.31, 24.23], [-9.52, 10.99, 25.06], [1.3, 9.06, 25.72], [-9.53, 7.28, 26.29], [-10.8, 4.86, 26.33], [-8.93, 2.94, 26.56], [-10.31, 0.6, 26.62], [-0.01, 3.18, 40.62], [-0.78, 5.53, 39.89], [-10.86, 4.59, 39.9], [-8.55, 3.88, 39.89], [-4.15, 2.48, 39.89], [-4.51, 4.62, 38.82], [-7.14, 5.5, 38.81], [-9.46, 6.21, 38.82], [-1.14, 7.66, 38.82], [0.51, 5.06, 37.68], [-6.36, 3.18, 37.81], [-1.31, 3.66, 36.59], [-11.4, 2.72, 36.59], [-9.04, 2.03, 36.6], [-4.72, 0.6, 36.6], [-5.06, 2.72, 35.51], [-7.65, 3.66, 35.5], [-9.99, 4.35, 35.5], [-1.66, 5.78, 35.5], [-0.02, 3.19, 34.38], [-6.89, 1.32, 34.37], [-0.8, 5.55, 33.23], [-10.89, 4.61, 33.26], [-8.54, 4.01, 33.3], [-4.21, 2.44, 33.27], [-4.55, 4.55, 32.14], [-7.11, 5.63, 32.16], [-9.46, 6.25, 32.19], [-1.12, 7.66, 32.14], [0.61, 5.07, 30.95], [-6.72, 3.41, 31.14], [-1.3, 3.81, 29.91], [-11.42, 2.75, 30.05], [-9.08, 2.07, 30.01], [-4.67, 0.56, 29.99], [-5.17, 2.85, 29.42], [-7.79, 3.65, 28.66], [-10.12, 4.43, 28.89], [-1.56, 5.84, 28.53], [-5.77, 4.97, 28.09], [2.1, 10.68, 40.62], [-1.84, 1.78, 39.89], [-11.92, 0.84, 39.9], [-9.61, 0.13, 39.89], [-2.04, 9.98, 39.89], [-5.57, 0.87, 38.82], [-8.2, 1.75, 38.81], [-10.51, 2.46, 38.82], [-2.19, 3.91, 38.82], [-0.54, 1.31, 37.68], [-4.24, 10.68, 37.81], [0.81, 11.16, 36.59], [-9.29, 10.22, 36.59], [-6.93, 9.53, 36.6], [-2.61, 8.1, 36.6], [-2.95, 10.22, 35.51], [-5.54, 11.16, 35.5], [-11.05, 0.6, 35.5], [-2.71, 2.03, 35.5], [2.1, 10.69, 34.38], [-4.78, 8.82, 34.37], [-1.84, 1.82, 33.21], [-11.95, 0.81, 33.26], [-9.58, 0.16, 33.26], [-2.06, 9.93, 33.29], [-5.64, 0.77, 32.21], [-8.18, 1.88, 32.27], [-10.53, 2.46, 32.24], [-2.19, 3.92, 32.11], [-0.62, 1.4, 30.89], [-4.14, 10.63, 31.01], [0.83, 11.18, 29.96], [-9.28, 10.09, 29.9], [-6.96, 9.5, 29.86], [-2.52, 8.11, 29.94], [-2.82, 10.17, 28.81], [-5.41, 11.18, 28.97], [-11.08, 0.6, 29.02], [-2.74, 2.12, 28.94], [-6.76, 1.44, 28.23], [1.05, 6.93, 40.62], [0.27, 9.28, 39.89], [-9.81, 8.34, 39.9], [-7.5, 7.63, 39.89], [-3.09, 6.23, 39.89], [-3.45, 8.37, 38.82], [-6.08, 9.25, 38.81], [-8.4, 9.96, 38.82], [-3.25, 0.16, 38.82], [1.57, 8.81, 37.68], [-5.3, 6.93, 37.81], [-0.25, 7.41, 36.59], [-10.35, 6.47, 36.59], [-7.99, 5.78, 36.6], [-3.66, 4.35, 36.6], [-4.0, 6.47, 35.51], [-6.59, 7.41, 35.5], [-8.94, 8.1, 35.5], [-0.6, 9.53, 35.5], [1.04, 6.94, 34.38], [-5.83, 5.07, 34.37], [0.29, 9.31, 33.23], [-9.82, 8.36, 33.26], [-7.45, 7.74, 33.27], [-3.16, 6.17, 33.27], [-3.48, 8.31, 32.2], [-6.03, 9.32, 32.11], [-8.4, 9.96, 32.11], [-3.25, 0.18, 32.16], [1.48, 8.87, 30.9], [-5.22, 6.92, 31.04], [-0.26, 7.34, 29.94], [-10.32, 6.57, 30.01], [-8.05, 5.8, 29.88], [-3.56, 4.55, 29.88], [-3.96, 6.65, 28.78], [-6.56, 7.37, 28.86], [-8.89, 8.01, 28.61], [-0.47, 9.47, 28.82], [-4.84, 8.9, 27.97]], "largest_force_eV_per_A": 0.058}, "run_times": ["structure search with the learned potential PET-MAD and D3 (216 atoms): 426 s on 16 vCPUs (AMD EPYC).", "r²SCAN+rVV10 potentials and edges of a bulk crystal in our DFT code (8 atoms): 5 s on 16 vCPUs (AMD EPYC).", "HSE06 band edges of a bulk crystal in our DFT code (8 atoms): 17 s on 16 vCPUs (AMD EPYC).", "r²SCAN+rVV10 relaxation of a slab in our DFT code, 5 runs (96 to 216 atoms): 108 to 1,504 s each on 16 vCPUs (AMD EPYC).", "r²SCAN+rVV10 single point of a slab in our DFT code, 2 runs (216 atoms): 426 to 462 s each on 60 vCPUs (AMD EPYC, Intel Xeon).", "r²SCAN+rVV10 single point of a slab in our DFT code, 3 runs (96 to 120 atoms): 302 to 372 s each on 16 vCPUs (Intel Xeon)."]}